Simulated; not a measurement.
{"formula": "Y12Al7As", "space_group": "I4/mcm", "property": "orbital make-up of the electronic states", "method": {"name": "r²SCAN, with Löwdin's projections of the states", "program": "our DFT code", "known_error": "In our tests on 61 crystals, our DFT code and VASP agreed within 0.05 eV on a centre and 1 point on a share nine times in ten, but another choice of orbitals often changes a share by 10 to 60% of itself, and typically moves a centre by 0.1 eV, or by 0.3 for an early metal's d and 0.7 for a metal's p."}, "notes": ["Our DFT code projects the states on free atoms' orbitals, made orthogonal by Löwdin's method, and our own script averages over energy, so counts and shares are approximate.", "A shell's centre is the mean energy of the middle 80% of its filled states, over all its element's atoms, and its marks are the means around their 10% and 90% points. Its count includes its share of the bonds, so a formally empty shell has one too.", "Energies are from the Fermi level, and states are counted down to −17 eV. A shell may have gaps between its marks, so its centre is a mean and needn't be a level. Weight in a distant band can pull a mark far out, and the centre too.", "Densities of states are of both spins, and are converged to about 5%, except beside narrow peaks and in dips. Those at the Fermi level are averaged over about 0.1 eV, so beside a steep edge they take in its tail.", "The rest of the states lies in shells that aren't named, such as most elements' outer s, or in no orbital, as between the atoms. Most metals' empty p shells aren't projected on, so their neighbours' counts and shares take in part of that weight.", "The d shell of Y is wide enough to take in part of the neighbours' states, so its weight in the filled states and at the Fermi level can be too high."], "caution": "The crystal's structure or ground state is in some doubt; see the notes after the results.", "values": {"filled_shells": {"Y 4d": {"electrons_per_atom": 2.0, "centre_eV": -1.56, "lower_mark_eV": -4.5, "upper_mark_eV": -0.3}, "Al 3p": {"electrons_per_atom": 2.5, "centre_eV": -1.47, "lower_mark_eV": -3.6, "upper_mark_eV": -0.5}, "As 4s": {"electrons_per_atom": 1.5, "centre_eV": -11.26, "lower_mark_eV": -11.3, "upper_mark_eV": -10.0}, "As 4p": {"electrons_per_atom": 3.9, "centre_eV": -3.22, "lower_mark_eV": -4.2, "upper_mark_eV": -1.6}}, "states_at_the_fermi_level_per_eV_per_atom": 0.44, "mean_states_per_eV_per_atom_in_ranges_from_the_fermi_level": {"−1.5 to 0 eV": 0.87, "−0.3 to 0 eV": 0.45, "0 to 0.3 eV": 0.78, "0 to 1.5 eV": 0.8}, "shares_at_the_fermi_level_percent": {"Y 4d": 79, "Al 3p": 11, "As 4p": 1, "the rest": 8}, "states_at_the_fermi_level_per_eV_per_atom_of_its_element": {"Y 4d": 0.58, "Al 3p": 0.14, "As 4s": 0.002, "As 4p": 0.11}}, "structure": {"cell": {"a": 11.676, "c": 15.343}, "sites": [["Y", "8g", 0, 0.5, 0.1474], ["Y", "8h", 0.1709, 0.6709, 0], ["Y", "32m", 0.0652, 0.2007, 0.1365], ["Al", "4c", 0, 0, 0], ["Al", "8h", 0.3811, 0.8811, 0], ["Al", "16l", 0.1785, 0.6785, 0.2031], ["As", "4a", 0, 0, 0.25]], "relaxed_in": "r²SCAN", "starting_structure": "a guess, made by putting other elements into another crystal's structure, and relaxing or resizing it with learned potentials"}, "ground_state": {"method": "r²SCAN", "program": "our DFT code", "energy_above_hull_meV_per_atom": 0, "magnetic_order": "ferromagnetic", "kind_of_order_is_decided_in_this_method": false}, "notes_on_the_results": {"notes": ["Within 1.5 eV of the Fermi level the density of states, per eV and atom and averaged over about 0.1 eV, is highest (1.28) at −0.60 eV. It stays above half of that from −1.63 to −0.28 eV, which reaches beyond those 1.5 eV. Within 1.5 eV of the Fermi level it is lowest (0.41) at −0.05 eV.", "The remaining notes are on the crystal's structure and ground state.", "The magnetic order is undecided, since the lowest states are too close to rank with confidence. DFT often gives a metal weak moments that the real one lacks, so this one's may not be real."]}, "run_times": {"this_property": ["Our DFT code, r²SCAN single point with density of states (40 atoms, 5×5×5 k-mesh, 8×8×8 k-mesh for the density of states, spin-polarised): 12 min on 16 vCPUs (AMD EPYC)."]}}